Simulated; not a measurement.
{"formula": "Sr6Au(CN2)2N3", "space_group": "P2_12_12", "property": "effective masses", "method": {"name": "r²SCAN without spin–orbit coupling or phonons, as the bare bands' conductivity masses, averaged over each edge's carriers at 300 K", "program": "The DFT code and BoltzTraP2 26.3.1", "known_error": "We have no test on bands as narrow as its holes', whose masses depend strongly on the functional, and whose real carriers often hop as small polarons, while in our tests the electrons' masses of 12 semiconductors were 8% off HSE06's."}, "notes": ["A carrier's mass is the harmonic mean over directions.", "The distance to the next band is the least at one k-point, among the states within 0.1 eV of the edge.", "Spin–orbit coupling on its heavy atoms can change the masses markedly.", "Values are capped at 50 mₑ. A heavier mass is only rough, and the interpolation's noise can make it far too light.", "Coordinates of k are in the reciprocal axes of the conventional cell.", "The remaining notes are on the crystal's structure and ground state.", "The gap in r²SCAN is typically 20 to 30% too narrow, by our tests."], "caution": "Some of these results are doubtful; see the notes after them.", "values": {"electron_mass_mₑ": 0.71, "electron_masses_by_direction_mₑ": {"along c": 0.31, "along a": 1.2, "along b": 9.1}, "electron_density_of_states_mass_mₑ": 1.2, "effective_density_of_conduction_states_at_300_K_per_cm3": 3.3e+19, "conduction_bottom_at": "zone-boundary point k = (0, 0, 0.5)", "distance_to_the_next_conduction_band_eV": 0.0, "hole_mass_mₑ": 8.6, "hole_masses_by_direction_mₑ": {"along c": 3.3, "along a": 25, "along b": "over 50"}, "hole_density_of_states_mass_mₑ": 10, "effective_density_of_valence_states_at_300_K_per_cm3": 8.1e+20, "valence_top_at": "Γ", "distance_to_the_next_valence_band_eV": 0.0}, "structure": {"cell": {"a": 10.068, "b": 14.694, "c": 3.837}, "sites": [["Sr", "4c", 0.0675, 0.3897, 0.4634], ["Sr", "4c", 0.1094, 0.8296, 0.984], ["Sr", "4c", 0.2414, 0.5523, 0.9587], ["Au", "2a", 0, 0, 0.5144], ["C", "4c", 0.2216, 0.2136, 0.661], ["N", "2b", 0, 0.5, 0.9547], ["N", "4c", 0.1253, 0.2377, 0.8349], ["N", "4c", 0.1746, 0.6899, 0.4848], ["N", "4c", 0.1874, 0.9375, 0.5153]], "relaxed_in": "r²SCAN", "starting_structure": "a guess, made by putting other elements into another crystal's structure, and relaxing or resizing it with learned potentials"}, "ground_state": {"method": "r²SCAN", "program": "dft", "energy_above_hull_meV_per_atom": 0, "magnetic_order": "none"}, "notes_on_the_results": {"notes": ["Holes, whose edge lies at Γ: 3.32 mₑ along c, 25.4 along a and 100 along b, with a harmonic mean of 8.56. Their density-of-states mass, with all bands and valleys, is 10.1 mₑ. At the edge's own wavevector, the next band lies 0.02 eV lower. Among the states within 0.1 eV of the edge, that vertical distance falls to zero.", "With spin–orbit coupling the valence top is at a point near k = (0.17, 0, 0), so the holes' masses may differ from these."]}, "run_times": {"this_property": ["r²SCAN single point with band energies, 6 runs (32 atoms, 20 k-points): from 20 s (bands at 28 k-points) to 2.9 min (bands at 320 k-points) on 16 vCPUs (AMD EPYC), summing to 9.1 min.", "BoltzTraP2, band interpolation and Boltzmann transport (32 atoms, 10 bands, 557 irreducible k-points): 8 s on 4 vCPUs (Intel Xeon).", "Together these used 2.4 vCPU-hours."]}}